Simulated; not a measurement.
{"series": "Pairs of an interstitial N with a defect on a site of Ga in wurtzite GaN, at the charge -1", "what_changes": "the partner", "about": "These values are gathered from the members' own records, and the series may have further members that aren't given here. A pair of members is compared in the methods that have both. The methods disagree on it if two put it in opposite orders, each by more than any stated margin, and it's otherwise too close to tell if one is within that margin. Signs are counted likewise. A percentage is null where the mean size is within the margin. Agreement between methods doesn't show that they're right.", "quantities": [{"quantity": "the relaxation volume with the Fermi level tied to the valence band's edge, in Å³", "methods_and_checks": ["Plane-wave PAW DFT, from supercells' stresses, with each method on its own lattice. Against measurements, and as a share of their mean size, HSE06 missed the volumes of 12 dopants in Si, Ge, GaAs and diamond by 20% on average, the pressure shifts of 16 levels in Si, Ge, GaAs and InP by 19%, and the traceless dipoles of 6 defects in Si and diamond by 26%, with every clear sign right. Most of those levels' shifts are largely the band's own. No other host was checked, and so no oxide or nitride."], "members": [{"member": "Al on a site of Ga", "HSE06": 9.3, "DD-r²SCAN": 9.2, "r²SCAN": 9.3}, {"member": "B on a site of Ga", "HSE06": -1.1, "DD-r²SCAN": -0.9, "r²SCAN": -0.9}, {"member": "Fe on a site of Ga", "HSE06": 10.3, "DD-r²SCAN": 10.4, "r²SCAN": 10.0}, {"member": "Mn on a site of Ga", "HSE06": 11.5, "DD-r²SCAN": 11.6, "r²SCAN": 11.1}, {"member": "Sc on a site of Ga", "HSE06": 16.5, "DD-r²SCAN": 16.4, "r²SCAN": 16.5}], "agreement": {"margin": 0.7, "all methods": {"on_each_member's_sign": {"agree": 5, "disagree": 0}, "on_each_pair's_order": {"agree": 9, "disagree": 0, "too_close_to_tell": 1}}, "DD-r²SCAN against HSE06": {"on_each_member's_sign": {"agree": 5, "disagree": 0}, "on_each_pair's_order": {"agree": 10, "disagree": 0}, "mean_difference": 0.04, "mean_absolute_difference_as_percent_of_the_mean_size": 1.2, "mean_absolute_difference_in_changes_between_members_as_percent_of_their_mean_size": 2.1}, "r²SCAN against HSE06": {"on_each_member's_sign": {"agree": 5, "disagree": 0}, "on_each_pair's_order": {"agree": 9, "disagree": 0, "too_close_to_tell": 1}, "mean_difference": -0.1, "mean_absolute_difference_as_percent_of_the_mean_size": 1.8, "mean_absolute_difference_in_changes_between_members_as_percent_of_their_mean_size": 4.0}}}]}